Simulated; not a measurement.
{"material": "F-43m HfPdSn(110) on R-3m KDyS₂(10-14)", "family": "junctions of semiconductors and insulators", "design": {"substrate": "KDyS2", "film": "HfPdSn", "fit": 1}, "method": "One abrupt interface between two stoichiometric slabs in vacuum, at 0 K, with the film strained to the substrate. Indices are on the axes of each space group's standard setting. Each crystal was relaxed beforehand in r²SCAN+rVV10 in VASP. The learned potential PET-MAD ranked its faces and endings, and with D3 chose the arrangement, and but for magnetic metals and some other magnets set the film's thinning and inner displacements and each slab's far face, which DFT holds as they are. r²SCAN+rVV10 in our DFT code (PAW, 480 eV, dipole correction) relaxed up to 6 Å on each side of the interface, and the same atoms of each slab alone, for up to three pairs of endings. The values are those of the pair with the highest work of separation less the cost of its two cuts, which is the potential's less what the bare slabs gain in DFT. Band edges are those of the unstrained bulk crystals in HSE06, plus any spin–orbit shift from r²SCAN in VASP, lined up by the atoms' potentials in each slab's middle, and followed to the interface along any field there.", "check_against_measurements": {"summary": "The valence offsets were compared with published measurements on 103 pairs, whatever face was measured, and the conduction offsets on 40, many of them derived from measured gaps. They were 0.91 and 0.93 eV off (root mean square). Half of the valence offsets were within 0.38 eV, but 19 missed by over 1 eV, and the worst by 3.9 eV. Sorted afterwards, those with a face that is said to be made neutral by a partly filled plane, or with a warning of a field, did no better than predicting no change, and those with a gap of over 6 eV were about 1.2 eV off. The work and the dipole are unchecked. About a fifth of the library was added after this comparison: most of its magnets, ordered alloys and semimetals, every crystal of over 24 atoms, and those with Pr, Nd or a noble gas.", "properties": {"valence offset": {"bar": "missed, with a mean error in a change of 0.92 eV, against a bar of 0.35 and 1.76 for predicting no change", "least_change_taken_as_resolved": "0.95 eV"}, "conduction offset": {"bar": "missed, with a mean error in a change of 0.70 eV, against a bar of 0.35 and 1.42 for predicting no change", "least_change_taken_as_resolved": "0.95 eV"}}}, "known_limit": "Where our DFT code holds a lanthanide's 4f shell in the core, it uses pslibrary's PAW files with an added f projector. That projector was set by agreement with VASP, so a repeat in VASP isn't wholly independent. Our DFT code often warns that a k-mesh, which is shifted off Γ, lacks the crystal's symmetry. For 107 bulk crystals with that warning, the HSE06 gaps were within 0.1 eV of VASP's. Its effect on the slabs is untested.", "warnings": ["The 4f electrons of Dy are held in the core, as for a trivalent atom, by pslibrary's PAW files with an added f projector that was set by agreement with VASP.", "Nothing tests how far the two crystals would react in time, or whether this interface could be grown. Other faces, endings or oxygen contents can give very different values."], "caution": "Some of these results are doubtful; see the notes after them.", "substrate": {"formula": "KDyS2", "space_group": "R-3m", "lattice_lengths_A": [4.018, 4.018, 21.822], "face": "(10-14)", "cells_in_the_ending": 1, "outer_planes_before_relaxing": "KDyS, S at 0.4 Å, KDyS at 3.1 Å", "on_the_relaxed_bare_face": "each element's outermost atom lies at a depth of 0.0 Å for K, 0.0 Å for S and 0.4 Å for Dy", "hse06_gap_eV": 3.16, "r2scan_rvv10_gap_without_spin_orbit_coupling_eV": 2.63, "spin_orbit_coupling_included": true, "bare_ionisation_energy_eV": 5.37, "bare_electron_affinity_eV": 2.21}, "film": {"formula": "HfPdSn", "space_group": "F-43m", "lattice_lengths_A": [6.301, 6.301, 6.301], "face": "(110)", "cells_in_the_ending": 1, "outer_planes_before_relaxing": "HfPdSn, HfPdSn at 2.2 Å", "on_the_relaxed_bare_face": "each element's outermost atom lies at a depth of 0.0 Å for Sn, 0.4 Å for Pd and 0.4 Å for Hf", "note": "The lattice lengths are the unstrained crystal's, and the bare levels the strained film's.", "hse06_gap_eV": 0.58, "r2scan_rvv10_gap_without_spin_orbit_coupling_eV": 0.48, "spin_orbit_coupling_included": true, "bare_ionisation_energy_eV": 4.68, "bare_electron_affinity_eV": 4.1}, "fit": "4 cells of HfPdSn(110) on 3 of KDyS₂(10-14), with [1-10] along [20-2-1], in 104.0 Å² and 204 atoms; the film is strained by −3.2% and −4.3% in the plane and +3.0% along its normal", "values": {"valence_offset_eV": 2.09, "conduction_offset_eV": -0.49, "work_of_separation_J_per_m2": 0.97, "shortest_distance_across_A": 2.53, "interface_dipole_eV": 1.4, "alignment": "straddling (type I), with the lower conduction edge in HfPdSn and the higher valence edge in HfPdSn"}, "standard_errors": {}, "definitions": {"valence_offset_eV": "The film's valence edge less the substrate's.", "conduction_offset_eV": "The film's conduction edge less the substrate's.", "work_of_separation_J_per_m2": "The energy to part the interface into two relaxed slabs, with the film still strained.", "shortest_distance_across_A": "The shortest distance between an atom of the substrate and one of the film.", "interface_dipole_eV": "How far joining raises the film's levels against the substrate's, from where a common vacuum level puts them."}, "search": ["the learned potential PET-MAD, with D3's dispersion, relaxed 32 placings, and has a work of separation of 1.06 J/m² for this one", "KDyS₂ ends, before relaxing and in one cell of its face, in KDyS, S at 0.4 Å, KDyS at 3.1 Å", "HfPdSn ends, before relaxing and in one cell of its face, in HfPdSn, HfPdSn at 2.2 Å", "the potential has no spin, and was given Y in place of Dy"], "other_endings": [], "bonding": "shortest distance across 2.53 Å (Hf–S, the film's atom first); contacts within 1.17 times their covalent radii and 0.7 Å of both atoms' shortest: Hf–S 3.8 per nm² at 2.53–2.86 Å, Pd–Dy 1.9 per nm² at 2.94–3.05 Å, Pd–K 1.9 per nm² at 3.15–3.20 Å, Sn–Dy 3.8 per nm² at 3.40–3.58 Å, Sn–K 3.8 per nm² at 3.61–3.71 Å", "structure": {"cell_A": [[0.0, 8.628, 0.0], [-12.055, 0.0, 0.0], [0.0, 0.0, 56.0]], "symbols": "S K Dy S S K Dy S S K Dy S S K Dy S S K Dy S S K Dy S S K Dy S S K Dy S S K Dy S S K Dy S S K Dy S S K Dy S S K Dy S S K Dy S S K Dy S S K Dy S S K Dy S S K Dy S S K Dy S S K Dy S S K Dy S Hf Pd Sn Hf Pd Sn Hf Pd Sn Hf Pd Sn Hf Pd Sn Hf Pd Sn Hf Pd Sn Hf Pd Sn Hf Pd Sn Hf Pd Sn Hf Pd Sn Hf Pd Sn Hf Pd Sn Hf Pd Sn Hf Pd Sn Hf Pd Sn Hf Pd Sn Hf Pd Sn Hf Pd Sn Hf Pd Sn Hf Pd Sn Hf Pd Sn Hf Pd Sn Hf Pd Sn Hf Pd Sn Hf Pd Sn Hf Pd Sn Hf Pd Sn Hf Pd Sn Hf Pd Sn Hf Pd Sn Hf Pd Sn Hf Pd Sn Hf Pd Sn Hf Pd Sn Hf Pd Sn Hf Pd Sn Hf Pd Sn Hf Pd Sn Hf Pd Sn", "substrate_atoms": 84, "positions_from_the_learned_potential_A": [[-6.02, 8.45, 7.21], [-8.03, 5.97, 7.22], [-8.04, 1.56, 7.6], [-6.03, 3.48, 7.57], [-8.04, 1.69, 10.24], [-6.03, 7.85, 10.32], [-6.03, 3.6, 10.32], [-8.04, 5.45, 10.49], [-6.03, 3.58, 13.09], [-8.04, 1.14, 13.27], [-8.04, 5.46, 13.27], [-6.03, 7.33, 13.45], [-8.04, 5.45, 16.03], [-6.03, 3.01, 16.21], [-6.03, 7.33, 16.21], [-8.04, 0.57, 16.39], [-6.03, 7.33, 18.96], [-8.04, 4.88, 19.14], [-8.04, 0.57, 19.14], [-6.03, 2.44, 19.32], [-8.02, 0.54, 21.86], [-6.01, 6.73, 22.15], [-6.04, 2.4, 22.11], [-7.97, 4.3, 22.15], [-6.23, 2.41, 25.13], [-8.21, 8.58, 24.79], [-8.18, 4.35, 24.87], [-6.2, 6.19, 25.49], [-2.01, 8.45, 7.21], [-4.01, 5.97, 7.22], [-4.02, 1.56, 7.6], [-2.01, 3.48, 7.57], [-4.02, 1.69, 10.24], [-2.01, 7.85, 10.32], [-2.01, 3.6, 10.32], [-4.02, 5.45, 10.49], [-2.01, 3.58, 13.09], [-4.02, 1.14, 13.27], [-4.02, 5.46, 13.27], [-2.01, 7.33, 13.45], [-4.02, 5.45, 16.03], [-2.01, 3.01, 16.21], [-2.01, 7.33, 16.21], [-4.02, 0.57, 16.39], [-2.01, 7.33, 18.96], [-4.02, 4.88, 19.14], [-4.02, 0.57, 19.14], [-2.01, 2.44, 19.32], [-4.02, 0.55, 21.96], [-1.98, 6.73, 22.15], [-1.99, 2.4, 22.14], [-4.03, 4.25, 22.57], [-1.86, 2.39, 25.09], [-4.06, 8.6, 25.08], [-3.99, 4.24, 25.34], [-1.85, 6.16, 25.25], [-10.04, 8.45, 7.21], [-12.05, 5.97, 7.22], [-0.0, 1.56, 7.6], [-10.04, 3.48, 7.57], [-12.05, 1.69, 10.24], [-10.04, 7.85, 10.32], [-10.05, 3.6, 10.32], [-0.0, 5.45, 10.49], [-10.05, 3.58, 13.09], [-12.06, 1.14, 13.27], [-12.06, 5.46, 13.27], [-10.05, 7.33, 13.45], [-12.06, 5.45, 16.03], [-10.05, 3.01, 16.21], [-10.05, 7.33, 16.21], [-12.06, 0.57, 16.39], [-10.05, 7.33, 18.96], [-12.06, 4.88, 19.14], [-12.06, 0.57, 19.14], [-10.05, 2.44, 19.32], [-0.02, 0.54, 21.9], [-10.09, 6.71, 21.86], [-10.06, 2.45, 22.0], [-0.06, 4.27, 22.29], [-9.99, 2.41, 24.61], [-11.85, 8.61, 25.1], [-11.84, 4.3, 25.11], [-10.04, 6.18, 24.68], [-10.48, 4.28, 48.42], [-12.01, 6.44, 48.46], [-1.56, 4.28, 48.79], [-1.4, 2.12, 46.28], [-8.94, 4.28, 46.21], [-10.49, 2.12, 46.22], [-10.44, 4.28, 43.94], [-11.97, 2.12, 43.94], [-1.45, 4.28, 43.94], [-1.4, 6.43, 41.64], [-8.95, 4.28, 41.64], [-10.5, 2.12, 41.64], [-10.44, 4.28, 39.35], [-11.97, 2.12, 39.35], [-1.45, 4.28, 39.35], [-1.4, 2.12, 37.05], [-8.95, 4.28, 37.05], [-10.5, 6.43, 37.05], [-10.44, 4.28, 34.76], [-11.97, 6.43, 34.76], [-1.45, 4.28, 34.75], [-1.39, 2.12, 32.46], [-8.96, 4.27, 32.46], [-10.5, 2.12, 32.45], [-10.44, 4.28, 30.12], [-11.96, 2.12, 30.16], [-1.41, 4.28, 30.21], [-1.43, 2.15, 27.71], [-8.85, 4.26, 27.86], [-10.55, 2.16, 27.76], [-4.45, 4.28, 48.42], [-5.98, 6.44, 48.46], [-7.59, 4.28, 48.79], [-7.43, 2.12, 46.28], [-2.92, 4.28, 46.21], [-4.46, 2.12, 46.22], [-4.41, 4.28, 43.94], [-5.94, 2.12, 43.94], [-7.48, 4.28, 43.94], [-7.43, 6.43, 41.64], [-2.92, 4.28, 41.64], [-4.47, 2.12, 41.64], [-4.41, 4.28, 39.35], [-5.94, 2.12, 39.35], [-7.48, 4.28, 39.35], [-7.43, 2.12, 37.05], [-2.92, 4.28, 37.05], [-4.47, 6.43, 37.05], [-4.41, 4.28, 34.76], [-5.94, 6.43, 34.76], [-7.48, 4.28, 34.75], [-7.44, 2.12, 32.46], [-2.92, 4.28, 32.49], [-4.47, 2.12, 32.49], [-4.43, 4.27, 30.25], [-5.96, 2.12, 30.21], [-7.48, 4.27, 30.15], [-7.31, 2.13, 27.67], [-2.93, 4.27, 28.06], [-4.45, 2.09, 27.97], [-10.48, 8.6, 48.42], [-12.01, 2.13, 48.46], [-1.56, 8.59, 48.79], [-1.4, 6.43, 46.28], [-8.94, 8.59, 46.21], [-10.49, 6.44, 46.22], [-10.44, 8.59, 43.94], [-11.97, 6.43, 43.94], [-1.45, 8.59, 43.94], [-1.4, 2.12, 41.64], [-8.95, 8.59, 41.64], [-10.5, 6.43, 41.64], [-10.44, 8.59, 39.35], [-11.97, 6.43, 39.35], [-1.45, 8.59, 39.35], [-1.4, 6.43, 37.05], [-8.95, 8.59, 37.05], [-10.5, 2.12, 37.05], [-10.44, 8.59, 34.76], [-11.97, 2.12, 34.76], [-1.45, 8.59, 34.75], [-1.39, 6.43, 32.47], [-8.96, 8.59, 32.45], [-10.49, 6.43, 32.46], [-10.43, 8.59, 30.09], [-11.94, 6.43, 30.18], [-1.4, 8.59, 30.2], [-1.41, 6.41, 27.74], [-8.91, 8.62, 27.89], [-10.52, 6.41, 27.76], [-4.45, 8.6, 48.42], [-5.98, 2.13, 48.46], [-7.59, 8.59, 48.79], [-7.43, 6.43, 46.28], [-2.92, 8.59, 46.21], [-4.46, 6.44, 46.22], [-4.41, 8.59, 43.94], [-5.94, 6.43, 43.94], [-7.48, 8.59, 43.94], [-7.43, 2.12, 41.64], [-2.92, 8.59, 41.64], [-4.47, 6.43, 41.64], [-4.41, 8.59, 39.35], [-5.94, 6.43, 39.35], [-7.48, 8.59, 39.35], [-7.43, 6.43, 37.05], [-2.92, 8.59, 37.05], [-4.47, 2.12, 37.05], [-4.41, 8.59, 34.76], [-5.94, 2.12, 34.76], [-7.48, 8.59, 34.75], [-7.44, 6.44, 32.47], [-2.91, 8.59, 32.48], [-4.47, 6.44, 32.49], [-4.41, 8.61, 30.23], [-5.96, 6.43, 30.22], [-7.47, 8.6, 30.14], [-7.36, 6.43, 27.77], [-2.87, 8.6, 28.04], [-4.39, 6.47, 28.05]], "relaxed_positions_A": [[-6.02, 8.45, 7.21], [-8.03, 5.97, 7.22], [-8.04, 1.56, 7.6], [-6.03, 3.48, 7.57], [-8.04, 1.69, 10.24], [-6.03, 7.85, 10.32], [-6.03, 3.6, 10.32], [-8.04, 5.45, 10.49], [-6.03, 3.58, 13.09], [-8.04, 1.14, 13.27], [-8.04, 5.46, 13.27], [-6.03, 7.33, 13.45], [-8.04, 5.45, 16.03], [-6.03, 3.01, 16.21], [-6.03, 7.33, 16.21], [-8.04, 0.57, 16.39], [-6.03, 7.33, 18.96], [-8.04, 4.88, 19.14], [-8.04, 0.57, 19.14], [-6.03, 2.44, 19.32], [-8.03, 0.55, 21.85], [-6.02, 6.73, 22.15], [-6.05, 2.42, 22.11], [-7.97, 4.3, 22.16], [-6.24, 2.4, 25.05], [-8.19, 8.59, 24.81], [-8.2, 4.33, 24.9], [-6.17, 6.18, 25.56], [-2.01, 8.45, 7.21], [-4.01, 5.97, 7.22], [-4.02, 1.56, 7.6], [-2.01, 3.48, 7.57], [-4.02, 1.69, 10.24], [-2.01, 7.85, 10.32], [-2.01, 3.6, 10.32], [-4.02, 5.45, 10.49], [-2.01, 3.58, 13.09], [-4.02, 1.14, 13.27], [-4.02, 5.46, 13.27], [-2.01, 7.33, 13.45], [-4.02, 5.45, 16.03], [-2.01, 3.01, 16.21], [-2.01, 7.33, 16.21], [-4.02, 0.57, 16.39], [-2.01, 7.33, 18.96], [-4.02, 4.88, 19.14], [-4.02, 0.57, 19.14], [-2.01, 2.44, 19.32], [-4.02, 0.55, 21.94], [-1.99, 6.72, 22.16], [-1.99, 2.42, 22.14], [-4.03, 4.25, 22.55], [-1.88, 2.38, 25.09], [-4.08, 8.62, 25.05], [-4.04, 4.2, 25.31], [-1.88, 6.13, 25.27], [-10.04, 8.45, 7.21], [-12.05, 5.97, 7.22], [0.0, 1.56, 7.6], [-10.04, 3.48, 7.57], [-12.05, 1.69, 10.24], [-10.04, 7.85, 10.32], [-10.05, 3.6, 10.32], [-0.0, 5.45, 10.49], [-10.05, 3.58, 13.09], [-12.06, 1.14, 13.27], [-12.06, 5.46, 13.27], [-10.05, 7.33, 13.45], [-12.06, 5.45, 16.03], [-10.05, 3.01, 16.21], [-10.05, 7.33, 16.21], [-12.06, 0.57, 16.39], [-10.05, 7.33, 18.96], [-12.06, 4.88, 19.14], [-12.06, 0.57, 19.14], [-10.05, 2.44, 19.32], [-0.02, 0.55, 21.89], [-10.09, 6.71, 21.86], [-10.07, 2.46, 22.0], [-0.06, 4.28, 22.3], [-10.0, 2.4, 24.6], [-11.86, 8.61, 25.08], [-11.85, 4.31, 25.13], [-10.01, 6.18, 24.68], [-10.48, 4.29, 48.42], [-12.01, 6.44, 48.46], [-1.57, 4.28, 48.79], [-1.4, 2.13, 46.28], [-8.95, 4.28, 46.21], [-10.49, 2.13, 46.23], [-10.45, 4.28, 43.94], [-11.97, 2.12, 43.94], [-1.46, 4.28, 43.94], [-1.4, 6.44, 41.64], [-8.96, 4.28, 41.64], [-10.5, 2.12, 41.64], [-10.45, 4.28, 39.35], [-11.97, 2.12, 39.35], [-1.46, 4.28, 39.35], [-1.4, 2.12, 37.05], [-8.96, 4.28, 37.05], [-10.5, 6.44, 37.05], [-10.45, 4.28, 34.76], [-11.97, 6.44, 34.76], [-1.46, 4.28, 34.76], [-1.39, 2.12, 32.44], [-8.96, 4.28, 32.47], [-10.51, 2.12, 32.44], [-10.41, 4.28, 30.12], [-11.95, 2.13, 30.14], [-1.4, 4.28, 30.19], [-1.41, 2.17, 27.72], [-8.83, 4.25, 27.88], [-10.54, 2.19, 27.7], [-4.45, 4.29, 48.42], [-5.98, 6.44, 48.46], [-7.59, 4.28, 48.79], [-7.43, 2.13, 46.28], [-2.92, 4.28, 46.21], [-4.46, 2.13, 46.23], [-4.42, 4.28, 43.94], [-5.94, 2.12, 43.94], [-7.49, 4.28, 43.94], [-7.43, 6.44, 41.64], [-2.93, 4.28, 41.64], [-4.47, 2.12, 41.64], [-4.42, 4.28, 39.35], [-5.94, 2.12, 39.35], [-7.49, 4.28, 39.35], [-7.43, 2.12, 37.05], [-2.93, 4.28, 37.05], [-4.47, 6.44, 37.05], [-4.42, 4.28, 34.76], [-5.94, 6.44, 34.76], [-7.49, 4.28, 34.76], [-7.45, 2.12, 32.46], [-2.92, 4.28, 32.48], [-4.47, 2.12, 32.48], [-4.42, 4.26, 30.22], [-5.96, 2.12, 30.2], [-7.47, 4.27, 30.17], [-7.31, 2.16, 27.69], [-2.93, 4.28, 28.03], [-4.43, 2.09, 27.96], [-10.48, 8.6, 48.42], [-12.01, 2.13, 48.46], [-1.57, 8.6, 48.79], [-1.4, 6.44, 46.28], [-8.95, 8.6, 46.21], [-10.49, 6.44, 46.23], [-10.45, 8.6, 43.94], [-11.97, 6.44, 43.94], [-1.46, 8.59, 43.94], [-1.4, 2.12, 41.64], [-8.96, 8.59, 41.64], [-10.5, 6.44, 41.64], [-10.45, 8.6, 39.35], [-11.97, 6.44, 39.35], [-1.46, 8.59, 39.35], [-1.4, 6.44, 37.05], [-8.96, 8.59, 37.05], [-10.5, 2.12, 37.05], [-10.45, 8.6, 34.76], [-11.97, 2.12, 34.76], [-1.46, 8.59, 34.76], [-1.39, 6.44, 32.45], [-8.95, 8.6, 32.44], [-10.5, 6.44, 32.45], [-10.41, 8.6, 30.06], [-11.94, 6.44, 30.17], [-1.39, 8.6, 30.18], [-1.4, 6.39, 27.74], [-8.92, 8.61, 27.87], [-10.52, 6.38, 27.72], [-4.45, 8.6, 48.42], [-5.98, 2.13, 48.46], [-7.59, 8.6, 48.79], [-7.43, 6.44, 46.28], [-2.92, 8.6, 46.21], [-4.46, 6.44, 46.23], [-4.42, 8.6, 43.94], [-5.94, 6.44, 43.94], [-7.49, 8.59, 43.94], [-7.43, 2.12, 41.64], [-2.93, 8.59, 41.64], [-4.47, 6.44, 41.64], [-4.42, 8.6, 39.35], [-5.94, 6.44, 39.35], [-7.49, 8.59, 39.35], [-7.43, 6.44, 37.05], [-2.93, 8.59, 37.05], [-4.47, 2.12, 37.05], [-4.42, 8.6, 34.76], [-5.94, 2.12, 34.76], [-7.49, 8.59, 34.76], [-7.44, 6.44, 32.46], [-2.92, 8.6, 32.47], [-4.47, 6.44, 32.48], [-4.4, 8.61, 30.19], [-5.96, 6.44, 30.2], [-7.46, 8.6, 30.13], [-7.4, 6.4, 27.81], [-2.84, 8.6, 28.0], [-4.37, 6.47, 28.06]], "largest_force_eV_per_A": 0.053}, "notes_on_the_results": {"warnings": ["In the slab of HfPdSn, the elements' potentials have shifted from the bulk's by amounts that differ by 0.32 eV, and their mean places its edges.", "Alone, the slab of HfPdSn has states deep in its gap, as a face that isn't fully reconstructed does. Its bare levels, the dipole and the work may therefore be far from a real surface's, and so may the line-up where the crystals hardly bond.", "The joined cell has next to no gap in r²SCAN, so the offsets depend on how the states there are filled."]}, "run_times": ["structure search with the learned potential PET-MAD and D3 (204 atoms): 299 s on 16 vCPUs (AMD EPYC).", "r²SCAN+rVV10 potentials and edges of a bulk crystal in our DFT code, 2 runs (3 to 4 atoms): 7 to 12 s each on 16 vCPUs (AMD EPYC, Intel Xeon).", "HSE06 band edges of a bulk crystal in our DFT code (4 atoms): 57 s on 16 vCPUs (AMD EPYC).", "HSE06 band edges of a bulk crystal in our DFT code (3 atoms): 8 s on 16 vCPUs (AMD EPYC).", "r²SCAN+rVV10 relaxation of a slab in our DFT code, 3 runs (84 to 204 atoms): 63 to 1,312 s each on 16 vCPUs (AMD EPYC).", "r²SCAN+rVV10 single point of a slab in our DFT code (204 atoms): 353 s on 60 vCPUs (AMD EPYC).", "r²SCAN+rVV10 single point of a slab in our DFT code, 2 runs (84 to 120 atoms): 71 to 116 s each on 16 vCPUs (Intel Xeon)."]}